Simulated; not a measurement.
{"formula": "Li4FeH6", "space_group": "R-3c", "property": "effective masses", "method": {"name": "r²SCAN without spin–orbit coupling or phonons, as the bare bands' conductivity masses, averaged over each edge's carriers at 300 K", "program": "The DFT code and BoltzTraP2 26.3.1"}, "notes": ["A carrier's mass is the harmonic mean over directions.", "The distance to the next band is the least at one k-point, among the states within 0.1 eV of the edge.", "The remaining notes are on the crystal's structure and ground state.", "The gap in r²SCAN is typically 20 to 30% too narrow, by our tests."], "caution": "Some of these results are doubtful; see the notes after them.", "structure": {"cell": {"a": 7.836, "c": 9.512}, "sites": [["Li", "6a", 0, 0, 0.25], ["Li", "18e", 0.3857, 0, 0.25], ["Fe", "6b", 0, 0, 0], ["H", "36f", 0.0371, 0.1822, 0.4027]], "relaxed_in": "r²SCAN", "starting_structure": "a guess, made by putting other elements into another crystal's structure, and relaxing or resizing it with learned potentials"}, "values": {"electron_mass_mₑ": 1.2, "electron_masses_by_direction_mₑ": {"in the ab plane": 1.1, "along c": 1.2}, "electron_density_of_states_mass_mₑ": 2.4, "effective_density_of_conduction_states_at_300_K_per_cm3": 9.4e+19, "conduction_bottom_at": "Γ", "distance_to_the_next_conduction_band_eV": 0.0, "hole_mass_mₑ": 13, "hole_masses_by_direction_mₑ": {"in the ab plane": 12, "along c": 14}, "hole_density_of_states_mass_mₑ": 18, "effective_density_of_valence_states_at_300_K_per_cm3": 1.9e+21, "valence_top_at": "Γ", "distance_to_the_next_valence_band_eV": 0.0}, "ground_state": {"method": "r²SCAN", "program": "dft", "energy_above_hull_meV_per_atom": 0, "magnetic_order": "none"}, "notes_on_the_results": {"notes": ["Two bands meet at the conduction bottom, to within 5 meV.", "Two bands meet at the valence top, to within 5 meV.", "The gap of these bands, 2.02 eV, is well under HSE06's with spin–orbit coupling, 3.84, but HSE06 can overstate the gaps of such compounds, so either may be the nearer."], "on_the_method": {"known_error": "We have no test on bands as narrow as its holes', whose masses depend strongly on the functional, and whose real carriers often hop as small polarons."}}, "run_times": {"this_property": ["r²SCAN single point with band energies, 5 runs (22 atoms, 54 k-points): from 5 s (bands at 58 k-points) to 10 s (bands at 320 k-points) on 16 vCPUs, summing to 40 s.", "r²SCAN single point with band energies (22 atoms, 54 k-points, bands at 45 k-points): 5 s on 4 vCPUs (AMD EPYC).", "BoltzTraP2, band interpolation and Boltzmann transport (22 atoms, 8 bands, 608 irreducible k-points): 34 s on 4 vCPUs (AMD EPYC).", "Together these used 13 vCPU-minutes."]}}